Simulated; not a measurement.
{"formula": "La15GdO24", "space_group": "C2", "property": "refractive index and optical absorption", "method": {"name": "r²SCAN by independent particles, moved to HSE06's gap, without excitons, local fields, phonons or spin–orbit coupling", "program": "dft", "known_error": "We have no test on magnets, and in our tests on 54 other crystals with direct gaps over 1.2 eV, it missed the refractive index measured below the gap by 3% on average."}, "notes": ["In a magnet one shift for all transitions is crude, and those within an ion's own shell, which colour many such crystals, are missing. r²SCAN misplaces the f levels of La and Gd, so the transitions from or to them are unreliable.", "The remaining notes are on the crystal's structure and ground state.", "The gap in r²SCAN is typically 20 to 30% too narrow, by our tests.", "r²SCAN can choose the wrong magnetic order, or give one to a crystal that really has none."], "caution": "The crystal's structure or ground state is in some doubt; see the notes after the results.", "structure": {"cell": {"a": 16.01, "b": 11.339, "c": 11.338, "beta": 134.86}, "sites": [["La", "2a", 0, 0.0005, 0], ["La", "2a", 0, 0.5, 0], ["La", "2b", 0, 0.5573, 0.5], ["La", "4c", 0.0006, 0.2776, 0.7494], ["La", "4c", 0.0019, 0.7813, 0.7497], ["La", "4c", 0.2198, 0.0301, 0.4716], ["La", "4c", 0.2222, 0.5286, 0.973], ["La", "4c", 0.2493, 0.2775, 0.7768], ["La", "4c", 0.2484, 0.7808, 0.7193], ["Gd", "2b", 0, 0.0606, 0.5], ["O", "4c", 0.0974, 0.9126, 0.4916], ["O", "4c", 0.1025, 0.1506, 0.2134], ["O", "4c", 0.1024, 0.4068, 0.7128], ["O", "4c", 0.1022, 0.6507, 0.9911], ["O", "4c", 0.1256, 0.1346, 0.769], ["O", "4c", 0.129, 0.4184, 0.2776], ["O", "4c", 0.1282, 0.6415, 0.4794], ["O", "4c", 0.1289, 0.9182, 0.9823], ["O", "4c", 0.1348, 0.1758, 0.5162], ["O", "4c", 0.1394, 0.3799, 0.0175], ["O", "4c", 0.1405, 0.6762, 0.7617], ["O", "4c", 0.14, 0.8804, 0.2638]], "relaxed_in": "r²SCAN", "starting_structure": "a guess, made by putting other elements into another crystal's structure, and relaxing or resizing it with learned potentials"}, "values": {"refractive_index_at_long_wavelengths": 1.94, "electronic_permittivity": 3.78, "refractive_index_at_589_nm": 1.98, "birefringence_at_long_wavelengths": 0.002, "birefringence_at_589_nm": 0.002, "abbe_number": 37, "onset_of_direct_absorption_at_1_per_μm_eV": 5.25, "onset_above_band_gap_eV": 0.29, "onset_of_direct_absorption_at_10_per_μm_eV": 5.69, "direct_absorption_at_589_nm_per_μm": 0, "efficiency_of_an_ideal_solar_cell_0.5_μm_thick_by_direct_absorption_percent": 0.0}, "ground_state": {"method": "r²SCAN", "program": "dft", "energy_above_hull_meV_per_atom": 5, "magnetic_order": "ferromagnetic", "kind_of_order_is_decided_in_this_method": false}, "notes_on_the_results": {"notes": ["Every transition is moved up by 1.06 eV, which makes the least direct gap 5.08 eV, as in HSE06. The band gap in HSE06 is 4.96 eV, and without a phonon or the flip of a spin nothing is absorbed between the two.", "The transition across r²SCAN's least direct gap, at Γ, is weak: its Kane energy 2|p|²/m is 0.59 eV, as a mean over polarisations. That is summed over the 6 transitions within about 0.03 eV of the lowest. The first transition at that point whose mean Kane energy is 1 eV or more lies 0.21 eV higher.", "The polarisations' onsets lie close together: their spread, from where one reaches 1 per μm to where all do, is 0.06 eV.", "Up to 12 eV, the mean ε₂, smoothed, has peaks of 5.6 at 7.4 eV and 5.9 at 10.4 eV.", "The onsets share the error of HSE06's gap. In our tests on crystals other than halides to which it gave 4 to 6 eV, HSE06 missed 14 measured band gaps by 0.4 eV on average, nearly always too narrow, and 28 edges of absorption by as much, either way.", "The remaining notes are on the crystal's structure and ground state.", "The magnetic order is undecided, since the lowest states are too close to rank with confidence. The spins lie 9.8 Å or more apart and hardly couple, so they would be paramagnetic at all but the lowest temperatures."]}, "run_times": {"this_property": ["HSE06 single point (40 atoms, 2×2×2 k-mesh, spin-polarised): 58 s on 32 vCPUs (AMD EPYC).", "r²SCAN single point with independent-particle optics, 2 runs (40 atoms, 4×4×4 k-mesh, spin-polarised): 8.4 min (1 k-point for the optics, 269 empty bands) and 2.3 h (335 empty bands) on 16 vCPUs (AMD EPYC).", "Together these used 40 vCPU-hours."]}}